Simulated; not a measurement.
{"formula": "RaSn5Br12", "space_group": "C2/m", "property": "orbital make-up of the electronic states", "method": {"name": "r²SCAN+rVV10, with Löwdin's projections of the states", "program": "our DFT code", "known_error": "In our tests on 61 crystals, our DFT code and VASP agreed within 0.05 eV on a centre and 1 point on a share nine times in ten, but another choice of orbitals often changes a share by 10 to 60% of itself, and typically moves a centre by 0.1 eV, or by 0.3 for an early metal's d and 0.7 for a metal's p."}, "notes": ["Our DFT code projects the states on free atoms' orbitals, made orthogonal by Löwdin's method, and our own script averages over energy, so counts and shares are approximate.", "A shell's centre is the mean energy of the middle 80% of its filled states, over all its element's atoms, and its marks are the means around their 10% and 90% points. Its count includes its share of the bonds, so a formally empty shell has one too.", "Energies are from the valence-band top, and states are counted down to −17 eV. A shell may have gaps between its marks, so its centre is a mean and needn't be a level. Weight in a distant band can pull a mark far out, and the centre too.", "The shares of the highest filled and the lowest empty state are means over any states that are degenerate with them. Those within 0.3 eV can differ, since a flatter band nearby can outweigh that state.", "The rest of the states lies in shells that aren't named, such as most elements' outer s, or in no orbital, as between the atoms. Most metals' empty p shells aren't projected on, so their neighbours' counts and shares take in part of that weight.", "The empty d shell of Ra is projected on for the shares, and not for the counts.", "The d shell of Ra is wide enough to take in part of the neighbours' states, so its weight in the filled states can be too high.", "These states are calculated without spin–orbit coupling, which would split Br 4p and Sn 5p.", "The remaining notes are on the crystal's structure and ground state.", "Nearly all the compounds of Ra from which the hull is built are copies of like elements' compounds, so a missing competing phase is likelier than usual.", "The gap of a halide in r²SCAN+rVV10 is typically 25 to 35% too narrow, by our tests."], "structure": {"cell": {"a": 7.716, "b": 13.367, "c": 12.561, "beta": 101.84}, "sites": [["Ra", "2a", 0, 0, 0], ["Sn", "2d", 0, 0.5, 0.5], ["Sn", "4g", 0, 0.3334, 0], ["Sn", "4h", 0, 0.1668, 0.5], ["Br", "4i", 0.1255, 0, 0.3674], ["Br", "4i", 0.318, 0, 0.8624], ["Br", "8j", 0.1233, 0.3319, 0.3742], ["Br", "8j", 0.2275, 0.1822, 0.1369]], "relaxed_in": "r²SCAN+rVV10", "starting_structure": "a guess, made by putting other elements into another crystal's structure, with its cell estimated from like compounds, by learned potentials and a fit to DFT's volumes"}, "values": {"filled_shells": {"Sn 5s": {"electrons_per_atom": 2.0, "centre_eV": -5.02, "lower_mark_eV": -6.9, "upper_mark_eV": -0.3}, "Sn 5p": {"electrons_per_atom": 1.4, "centre_eV": null, "lower_mark_eV": null, "upper_mark_eV": -2.4}, "Br 4p": {"electrons_per_atom": 5.4, "centre_eV": -2.32, "lower_mark_eV": -4.0, "upper_mark_eV": -0.9}}, "shares_within_0.3_eV_of_the_valence_band_top_percent": {"Br 4p": 68, "Sn 5s": 28, "Ra 6d": 2, "the rest": 1}, "shares_within_0.3_eV_of_the_conduction_band_bottom_percent": {"Sn 5p": 84, "Br 4p": 4, "the rest": 11}, "shares_of_the_highest_filled_state_percent": {"Br 4p": 70, "Sn 5s": 28, "the rest": 1}, "shares_of_the_lowest_empty_state_percent": {"Sn 5p": 86, "Br 4p": 2, "the rest": 12}}, "ground_state": {"method": "r²SCAN+rVV10", "program": "our DFT code", "energy_above_hull_meV_per_atom": 79, "magnetic_order": "none"}, "notes_on_the_results": {"notes": ["Part of Sn 5p lies far down, among the s bands, which pull its lower mark down to −14.0 eV, and can pull its centre too, which comes out at −4.18 eV, so neither is given as a value."]}, "run_times": {"this_property": ["Our DFT code, r²SCAN+rVV10 single point with density of states, 2 runs (18 atoms, 48 k-points, 405-point k-mesh for the density of states): 81 to 88 s each on 16 vCPUs (Intel Xeon).", "Of these, the runs added for the analysis of the shells (methods run: r²SCAN+rVV10) used 22 vCPU-minutes.", "Of these, the runs added for the analysis of the band edges (methods run: r²SCAN+rVV10) used 23 vCPU-minutes.", "A calculation may also rest on runs that weren't added for it."]}}